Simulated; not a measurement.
{"formula": "FrK2As", "space_group": "Fm-3m", "property": "Bader charges", "method": {"name": "r²SCAN+rVV10, with Bader's analysis of the density", "program": "our DFT code", "known_error": "In our tests on over 100 crystals, our DFT code's and VASP's mean charges of an element differed by 0.01 e in the median, and by about 0.3 e at most, in perchlorates, where our DFT code's match a calculation with all the electrons."}, "notes": ["A Bader charge is not an oxidation state: in a salt it's usually smaller, and in an alloy it also counts how the atoms share the space.", "Our own script averages the atoms' charges, and gives any maximum of the density on a bond between two like atoms of a non-metal or metalloid to those atoms.", "The values leave out spin–orbit coupling.", "The remaining notes are on the crystal's structure and ground state.", "Nearly all the compounds of Fr from which the hull is built are copies of like elements' compounds, so a missing competing phase is likelier than usual.", "The gap in r²SCAN+rVV10 is typically 20 to 30% too narrow, by our tests."], "structure": {"cell": {"a": 8.287}, "sites": [["Fr", "4a", 0, 0, 0], ["K", "8c", 0.25, 0.25, 0.25], ["As", "4b", 0.5, 0.5, 0.5]], "relaxed_in": "r²SCAN+rVV10", "starting_structure": "a guess, made by putting other elements into another crystal's structure, with its cell estimated from like compounds, by learned potentials and a fit to DFT's volumes"}, "values": {"mean_charges_e": {"Fr": 0.6, "K": 0.71, "As": -2.02}, "mean_basin_volumes_Å3": {"Fr": 41.7, "K": 22.1, "As": 56.3}}, "ground_state": {"method": "r²SCAN+rVV10", "program": "our DFT code", "energy_above_hull_meV_per_atom": 6, "magnetic_order": "none"}, "run_times": {"this_property": ["Our DFT code, r²SCAN+rVV10 single point with Bader charges (4 atoms, 7×7×7 k-mesh): 9 s on 4 vCPUs (Intel Xeon)."]}}